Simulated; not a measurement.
{"title": "Ordered monolayers of R–PO(OH)₂ (R = phenyl) on bare Ru(10-10)", "method": "Plane-wave PAW DFT in VASP 6.6.1, at 0 K with no vibrations. rev-vdW-DF2 relaxed the structures, and r²SCAN+rVV10, optB88-vdW and BEEF-vdW are single points on those. The three vdW-DFs use VASP's recommended PAW datasets at 500 eV, and r²SCAN+rVV10 harder ones at 600 eV. The single points have real-space projectors, a dipole correction and on a metal a finer mesh of k-points than the relaxations. Smearing is Gaussian, of 0.15 eV on a metal and otherwise 0.03, and energies are extrapolated to none. At each density, rigid molecules with extended chains were packed from random starts, the learned potential PET-MAD-S with D3 relaxed and varied the best of those, and DFT relaxed the lowest few. The free molecule is the lowest of up to four conformers, with its chain extended. A second search on the potential began from the lowest arrangements of the heads and their protons that it had found with ethyl tails. Further searches started with a ring lying flat on the face, and at each density also with an upright molecule beside it. That one was free to leave the face.", "known_errors": "This kind of calculation missed our marks against measured monolayers, each of which was compared at its measured density, or else at the one with the lowest energy per molecule. For 33 layers the change of work function was off by 0.5 to 0.6 eV (69 to 87%, by the functional), mostly too negative, which is about as poor as guessing one value. Only 8 of those were measured from a clean face, and there rev-vdW-DF2 was off by 0.4 eV (56%). The tilts of 22 were off by 23° (109%), mostly too large. The thicknesses of 13 were off by 18%, and the densities of 18 by 19%, both mostly too small. The energies are unchecked. A second, harder search of 55 random layers found a packing over 0.1 eV lower for 3 of them, by up to 0.3 eV (16%). It moved their changes of work function, which depend strongly on the packing, by about 0.14 eV (12%) on average, and by up to 1.6 eV. Finer k-points moved 16 layers' energies by at most 0.02 eV (0.3% on average). The layer is a perfect crystal with at most three molecules in its cell, on a flat face. So small a cell can space the heads unevenly, which overstates a layer's crowding. A real layer has disordered chains, domains and pinholes, and may rebuild the face, as thiolates do on Cu, Ag and Au by binding adatoms. The search started from the stated form of the head, with acidic protons free to move, so another form may be lower. No barrier to forming the layer, or to its falling apart, was calculated. The energies leave out the entropy that a gas loses on binding, and any solvent, so they don't by themselves say which density forms. ", "face": {"name": "bare Ru(10-10)", "made": "The slab was cut from the bulk crystal, with 8 atomic layers. The lowest 4 are held at the bulk's places. It keeps the lattice constants of r²SCAN+rVV10, and was relaxed again in each layer's own cell.", "caveat": "In r²SCAN+rVV10 this slab is slightly lower with weak magnetic moments, which are probably an artefact of the functional. The values here are with no spin."}, "molecule": {"formula": "C₆H₇O₃P", "smiles": "OP(=O)(O)c1ccccc1", "R": "phenyl"}, "equation": "R–PO(OH)₂ → RPO₃H* + ½ H₂", "notation": "* marks what is on the face, and a negative energy is downhill from the clean face and the gas. A tilt is from the face's normal, and the thickness runs from the clean face's highest atom to each molecule's highest, both other than H, and is averaged over the cell's molecules. The change of work function is that of the vacuum level over the face, against that under the slab.", "layers": [{"molecules_per_nm²": 4.36, "area_per_molecule_Å²": 22.9, "molecules_in_the_cell": 2, "k_points": "8×5", "energy_of_the_equation_per_molecule_eV": {"rev-vdW-DF2": -2.69, "r²SCAN+rVV10": -2.9, "optB88-vdW": -2.93, "BEEF-vdW": -2.11}, "energy_per_area_in_rev-vdW-DF2_eV_per_nm²": -11.7, "change_of_work_function_eV": {"rev-vdW-DF2": -1.53, "r²SCAN+rVV10": -1.45, "optB88-vdW": -1.49, "BEEF-vdW": -1.34}, "work_function_of_the_clean_slab_eV": {"rev-vdW-DF2": 5.05, "r²SCAN+rVV10": 4.85, "optB88-vdW": 5.05, "BEEF-vdW": 4.97}, "tilt_of_each_tail_degrees": [19, 20], "thickness_Å": 7.2, "each_molecule's_bonds_to_the_face_Å": ["O–Ru 2.08, O–Ru 2.08", "O–Ru 2.08, O–Ru 2.08"], "packings_relaxed_with_the_potential": 238, "DFT's_other_packings_above_it_eV_per_molecule": [0.01, 0.1]}, {"molecules_per_nm²": 3.49, "area_per_molecule_Å²": 28.7, "molecules_in_the_cell": 2, "k_points": "5×7", "energy_of_the_equation_per_molecule_eV": {"rev-vdW-DF2": -3.12, "r²SCAN+rVV10": -3.38, "optB88-vdW": -3.17, "BEEF-vdW": -2.11}, "energy_per_area_in_rev-vdW-DF2_eV_per_nm²": -10.9, "change_of_work_function_eV": {"rev-vdW-DF2": 0.04, "r²SCAN+rVV10": 0.13, "optB88-vdW": 0.08, "BEEF-vdW": 0.22}, "work_function_of_the_clean_slab_eV": {"rev-vdW-DF2": 5.08, "r²SCAN+rVV10": 4.83, "optB88-vdW": 5.04, "BEEF-vdW": 4.95}, "tilt_of_each_tail_degrees": [83, 60], "thickness_Å": 5.1, "each_molecule's_bonds_to_the_face_Å": ["O–Ru 1.97, O–Ru 2.10, C–Ru 2.14, C–Ru 2.17, C–Ru 2.17, C–Ru 2.18, C–Ru 2.37, C–Ru 2.62", "O–Ru 2.14"], "packings_relaxed_with_the_potential": 236, "DFT's_other_packings_above_it_eV_per_molecule": [0.5, 0.68], "doubts": ["Some of these results are doubtful; see the notes after them."], "notes_on_the_results": {"doubts": ["A ring has leant over, and binds the metal through its own carbons, so its values are unlike an upright layer's, which in BEEF-vdW is often the lower.", "A proton has passed between the cell's heads, which hold 0 and 2 acidic H, so the equation gives only their average form."]}}], "between_the_densities": {"molecules_per_nm²_with_the_lowest_energy_per_molecule": {"rev-vdW-DF2": 3.49, "r²SCAN+rVV10": 3.49, "optB88-vdW": 3.49, "BEEF-vdW": 4.36}, "one_density_is_within_0.05_eV_of_the_lowest_in_every_method": true, "energy_of_each_added_molecule_eV": {"from 3.49 to 4.36 per nm²": {"rev-vdW-DF2": -0.9, "r²SCAN+rVV10": -1.0, "optB88-vdW": -2.0, "BEEF-vdW": -2.1}}, "note": "An added molecule's energy is a small difference between two layers, which magnifies their errors several times."}, "structure_of_one_layer": {"molecules_per_nm²": 4.36, "cell_Å": [[5.394, 0.0, 0.0], [0.0, 8.504, 0.0], [0.0, 0.0, 36.0]], "atoms_Å": ["Ru 0.00 5.31 1.00 held", "Ru 1.35 7.44 1.78 held", "Ru 1.35 5.31 3.34 held", "Ru 2.70 7.44 4.11 held", "Ru 2.70 5.32 5.73", "Ru 4.05 7.44 6.50", "Ru 4.06 5.31 8.02", "Ru -0.01 7.44 8.81", "Ru 0.00 1.06 1.00 held", "Ru 1.35 3.19 1.78 held", "Ru 1.35 1.06 3.34 held", "Ru 2.70 3.19 4.11 held", "Ru 2.70 1.06 5.73", "Ru 4.05 3.19 6.49", "Ru 4.05 1.07 8.02", "Ru 0.01 3.18 8.81", "Ru 2.70 5.31 1.00 held", "Ru 4.05 7.44 1.78 held", "Ru 4.05 5.31 3.34 held", "Ru 0.00 7.44 4.11 held", "Ru 0.00 5.31 5.72", "Ru 1.34 7.44 6.49", "Ru 1.34 5.33 8.02", "Ru 2.69 7.43 8.75", "Ru 2.70 1.06 1.00 held", "Ru 4.05 3.19 1.78 held", "Ru 4.05 1.06 3.34 held", "Ru 0.00 3.19 4.11 held", "Ru -0.00 1.06 5.72", "Ru 1.35 3.19 6.50", "Ru 1.34 1.06 8.02", "Ru 2.71 3.18 8.75", "O 0.14 3.06 10.88", "P 1.48 2.81 11.59", "O 2.66 3.47 10.81", "O 1.78 1.31 11.87", "C 1.45 3.46 13.27", "C 2.49 3.08 14.14", "C 2.48 3.55 15.45", "C 1.46 4.39 15.90", "C 0.44 4.77 15.03", "C 0.43 4.30 13.71", "H 2.14 0.58 11.25", "H 3.28 2.41 13.80", "H 3.29 3.25 16.13", "H 1.46 4.75 16.93", "H -0.37 5.43 15.37", "H -0.37 4.59 13.03", "O 2.73 -0.79 10.81", "P 3.92 -1.44 11.59", "O 5.26 -1.19 10.88", "O 3.62 -2.95 11.87", "C 3.94 -0.79 13.26", "C 2.90 -1.16 14.14", "C 2.90 -0.69 15.45", "C 3.92 0.16 15.89", "C 4.95 0.53 15.02", "C 4.96 0.06 13.71", "H 3.26 -3.67 11.26", "H 2.11 -1.83 13.80", "H 2.09 -0.98 16.12", "H 3.91 0.53 16.92", "H 5.75 1.20 15.36", "H 5.77 0.34 13.03"]}, "run_times": ["rev-vdW-DF2 relaxation of a molecule in VASP, with the learned potential PET-MAD-S choosing the steps, 2 runs (17 atoms): 363 to 450 s each on 32 vCPUs (AMD EPYC, Intel Xeon).", "single points of a molecule in VASP, in rev-vdW-DF2, optB88-vdW, BEEF-vdW (17 atoms): 207 s on 32 vCPUs (Intel Xeon).", "single points of a molecule in VASP, in r²SCAN+rVV10 (17 atoms): 248 s on 32 vCPUs (AMD EPYC).", "rev-vdW-DF2 relaxation of a molecule in VASP, with the learned potential PET-MAD-S choosing the steps (2 atoms): 160 s on 8 vCPUs (AMD EPYC).", "single points of a molecule in VASP, in rev-vdW-DF2, optB88-vdW, BEEF-vdW (2 atoms): 206 s on 8 vCPUs (AMD EPYC).", "single points of a molecule in VASP, in r²SCAN+rVV10 (2 atoms): 183 s on 8 vCPUs (AMD EPYC).", "search over packings with the learned potential PET-MAD-S and D3, 16 runs (56 to 72 atoms): 212 to 663 s each on 32 vCPUs (AMD EPYC, Intel Xeon).", "rev-vdW-DF2 relaxation in VASP, with the learned potential PET-MAD-S choosing the steps, 7 runs (64 to 72 atoms): 2,087 to 3,844 s each on 32 vCPUs (AMD EPYC, Intel Xeon).", "rev-vdW-DF2 relaxation in VASP, with the learned potential PET-MAD-S choosing the steps, 7 runs (32 to 40 atoms): 1,521 to 3,150 s each on 16 vCPUs (AMD EPYC).", "single points in VASP, in rev-vdW-DF2, optB88-vdW, BEEF-vdW, 4 runs (64 to 72 atoms): 4,705 to 6,336 s each on 32 vCPUs (AMD EPYC, Intel Xeon).", "single points in VASP, in rev-vdW-DF2, optB88-vdW, BEEF-vdW, 4 runs (32 to 40 atoms): 5,197 to 8,036 s each on 16 vCPUs (AMD EPYC).", "single points in VASP, in r²SCAN+rVV10, 4 runs (32 to 72 atoms): 5,084 to 10,224 s each on 32 vCPUs (AMD EPYC, Intel Xeon).", "single points in VASP, in rev-vdW-DF2, with spin, 2 runs (64 to 72 atoms): 1,465 to 1,944 s each on 32 vCPUs (AMD EPYC, Intel Xeon)."]}